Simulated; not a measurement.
{"property": "migration barrier, by several methods", "host": "MgS", "host_structure": "rock-salt", "defect": "vacancy of S", "charge": 2, "unpaired_electrons": 0, "definition": "One hop of an atom of S into the fully charged vacancy, over the shortest distance between two sites of that element (in r²SCAN's perfect crystal, 3.68 Å), counted from the lower of its two ends. It had one elastic band, and no other path or form was sought, so it needn't be the barrier to long-range diffusion. That charge needn't be the stable one.", "in_every_method": "The structures are r²SCAN's, in fixed supercells on the host's r²SCAN lattice, and the other methods' values are at those. A method shares the doubts of those that it builds on. There is no zero-point, thermal or spin–orbit term, and the two functionals have no added dispersion term. The supercells have no spin polarisation. A charged cell has a uniform background, and no correction, which would nearly cancel in a barrier.", "check_against_measurements": "The measured barriers were in cubic halides, LiH, MgO and SrTiO₃, and all but one were under 1 eV, so they say little of other oxides, nitrides or higher charges, whose errors may be several times as large.", "methods": [{"method": "r²SCAN", "program": "dft", "how": "Plane-wave PAW DFT at 520 eV, in 216 sites. The structures were relaxed with Γ alone, and the value is from single points with one mean-value k-point.", "known_error": "It missed 18 measured barriers of vacancies in simple salts and oxides by 0.10 eV on average (at worst 0.34 too low).", "barrier_eV": 1.87, "energies_of_the_band's_images_as_relaxed_eV": [0.0, 0.36, 1.33, 1.86, 1.34, 0.36, 0.0]}, {"method": "HSE06", "program": "dft", "how": "r²SCAN's value, plus the change from r²SCAN to HSE06 in self-consistent single points, in 64 sites at 520 eV with one mean-value k-point.", "known_error": "It missed 18 measured barriers of vacancies in simple salts and oxides by 0.12 eV on average (at worst 0.38 too low).", "barrier_eV": 1.78}, {"method": "RPA+ on r²SCAN's orbitals", "program": "dft", "how": "r²SCAN's value, plus the change from r²SCAN to exact exchange with random-phase correlation and a local short-range correction, evaluated once on r²SCAN's orbitals. That is for the whole cell of 64 sites at 500 eV, without the cores' correlation, at the one k-point (½, ½, 0).", "known_error": "It missed 18 measured barriers of vacancies in simple salts and oxides by 0.09 eV on average (at worst 0.33 too low). Another k-point moved its change by up to 0.24 eV in a test with a small gap, and by 0.03 or less in four others.", "barrier_eV": 1.85, "each_run_with_its_scf": ["8.7 minutes on 32 vCPUs, with 16 GiB", "10.5 minutes on 32 vCPUs, with 16 GiB"]}, {"method": "RPA+ on HSE06's orbitals", "program": "dft", "how": "HSE06's value, plus the change from HSE06 to exact exchange with random-phase correlation and a local short-range correction, evaluated once on HSE06's orbitals. That is for the whole cell of 64 sites at 500 eV, without the cores' correlation, at the one k-point (½, ½, 0).", "known_error": "It missed 18 measured barriers of vacancies in simple salts and oxides by 0.09 eV on average (at worst 0.34 too low). Other k-points moved its change by up to 0.05 eV in five hops in Si and Ge.", "barrier_eV": 1.85, "each_run_with_its_scf": ["12.0 minutes on 32 vCPUs, with 18 GiB", "10.7 minutes on 32 vCPUs, with 18 GiB"]}, {"method": "CCSD(T) embedded in RPA+", "program": "dft", "how": "The value in RPA+ on HSE06's orbitals, plus the change when coupled cluster with singles, doubles and perturbative triples replaces it for 64 electrons on and around 1 S and 7 Mg, in the same cell and at the same k-point. It keeps about 8 to 11 virtual natural orbitals for each occupied one, with an MP2 correction for more. The rest of the crystal stays in RPA+.", "known_error": "It missed 18 measured barriers of vacancies in simple salts and oxides by 0.09 eV on average (at worst 0.34 too low). A larger region or more virtual orbitals moved it by up to 0.03 eV in five simple closed-shell hops.", "barrier_eV": 1.86, "each_run_with_its_scf_and_rpa": ["40.8 minutes on 32 vCPUs, with 38 GiB", "44.7 minutes on 32 vCPUs, with 37 GiB"]}], "warnings_in_those_runs": {"correlation_precision": "With these settings, the correlated method runs partly below double precision."}, "structures": {"about": "r²SCAN's places in the smaller cell, in Å, of the atoms near the change, at the minimum and then at the saddle, where like atoms are paired by nearness. A star marks CCSD(T)'s region.", "unit_cell_ang": [[5.203, 0.0, 0.0], [0.0, 5.203, 0.0], [0.0, 0.0, 5.203]], "supercell_ang": [[10.406, 0.0, 0.0], [0.0, 10.406, 0.0], [0.0, 0.0, 10.406]], "atoms": ["S* 0.00 0.00 0.00 → 1.23 -0.30 1.23", "Mg* -0.26 0.00 2.54 → -0.34 0.13 2.82", "Mg* 2.54 0.00 -0.27 → 2.82 0.13 -0.34", "Mg* -0.07 -2.61 -0.07 → 0.10 -2.60 0.09", "Mg* -0.07 2.61 -0.07 → 0.01 2.77 0.01", "Mg* -2.66 0.00 -0.08 → -2.81 -0.01 -0.07", "Mg* -0.08 0.00 -2.66 → -0.07 -0.01 -2.81", "Mg* 2.54 -2.80 2.54 → 2.38 -2.60 2.38", "S 0.00 -2.54 2.54 → -0.18 -2.75 2.65", "S 2.54 -2.54 0.00 → 2.65 -2.75 -0.18"]}, "run_times": ["r²SCAN relaxation of the crystal, in the DFT code (8 atoms): 12 s on 16 vCPUs (AMD EPYC).", "r²SCAN relaxation, in the DFT code, 4 runs (63 to 215 atoms): 13 to 39 s each on 16 vCPUs (AMD EPYC).", "r²SCAN elastic band, in the DFT code, 2 runs (63 to 215 atoms): 36 to 103 s each on 32 vCPUs (AMD EPYC).", "r²SCAN single point, in the DFT code, 4 runs (63 to 215 atoms): 9 to 48 s each on 16 vCPUs (AMD EPYC).", "HSE06 single point, in the DFT code, 2 runs (63 atoms): 32 to 35 s each on 16 vCPUs (AMD EPYC).", "RPA+ single point on r²SCAN's orbitals, in the DFT code, 2 runs (63 atoms): 522 to 631 s each on 32 vCPUs (AMD EPYC).", "RPA+ single point on HSE06's orbitals, in the DFT code, 2 runs (63 atoms): 645 to 724 s each on 32 vCPUs (AMD EPYC).", "CCSD(T) within RPA+ single point on HSE06's orbitals, in the DFT code, 2 runs (63 atoms): 2,450 to 2,682 s each on 32 vCPUs (AMD EPYC)."]}